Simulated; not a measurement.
{"formula": "NiCu3Al6", "space_group": "P3m1", "property": "orbital make-up of the electronic states", "method": {"name": "r²SCAN, with Löwdin's projections of the states", "program": "our DFT code", "known_error": "In our tests on 61 crystals, our DFT code and VASP agreed within 0.05 eV on a centre and 1 point on a share nine times in ten, but another choice of orbitals often changes a share by 10 to 60% of itself, and typically moves a centre by 0.1 eV, or by 0.3 for an early metal's d and 0.7 for a metal's p."}, "notes": ["Our DFT code projects the states on free atoms' orbitals, made orthogonal by Löwdin's method, and our own script averages over energy, so counts and shares are approximate.", "A shell's centre is the mean energy of the middle 80% of its filled states, over all its element's atoms, and its marks are the means around their 10% and 90% points. Its count includes its share of the bonds, so a formally empty shell has one too.", "Energies are from the Fermi level, and states are counted down to −12 eV, or −17 for Al 3p. A shell may have gaps between its marks, so its centre is a mean and needn't be a level. Weight in a distant band can pull a mark far out, and the centre too.", "Densities of states are of both spins, and are converged to about 5%, except beside narrow peaks and in dips. Those at the Fermi level are averaged over about 0.1 eV, so beside a steep edge they take in its tail.", "The rest of the states lies in shells that aren't named, such as most elements' outer s, or in no orbital, as between the atoms. Most metals' empty p shells aren't projected on, so their neighbours' counts and shares take in part of that weight."], "values": {"filled_shells": {"Ni 3d": {"electrons_per_atom": 8.9, "centre_eV": -2.93, "lower_mark_eV": -4.4, "upper_mark_eV": -1.8}, "Cu 3d": {"electrons_per_atom": 9.7, "centre_eV": -4.75, "lower_mark_eV": -5.8, "upper_mark_eV": -3.6}, "Al 3p": {"electrons_per_atom": 2.4, "centre_eV": -4.38, "lower_mark_eV": -8.6, "upper_mark_eV": -1.2}}, "states_at_the_fermi_level_per_eV_per_atom": 0.26, "mean_states_per_eV_per_atom_in_ranges_from_the_fermi_level": {"−1.5 to 0 eV": 0.21, "−0.3 to 0 eV": 0.21, "0 to 0.3 eV": 0.26, "0 to 1.5 eV": 0.28}, "shares_at_the_fermi_level_percent": {"Al 3p": 59, "Ni 3d": 12, "Cu 3d": 8, "the rest": 21}, "states_at_the_fermi_level_per_eV_per_atom_of_its_element": {"Ni 3d": 0.31, "Cu 3d": 0.069, "Al 3p": 0.25}}, "structure": {"cell": {"a": 4.092, "c": 9.829}, "sites": [["Ni", "1a", 0, 0, 0], ["Cu", "1a", 0, 0, 0.497], ["Cu", "1b", "1/3", "2/3", 0.1485], ["Cu", "1b", "1/3", "2/3", 0.6499], ["Al", "1a", 0, 0, 0.2458], ["Al", "1a", 0, 0, 0.7564], ["Al", "1b", "1/3", "2/3", 0.395], ["Al", "1b", "1/3", "2/3", 0.8999], ["Al", "1c", "2/3", "1/3", 0.0552], ["Al", "1c", "2/3", "1/3", 0.5754]], "relaxed_in": "r²SCAN", "starting_structure": "a guess, made by putting other elements into another crystal's structure, and relaxing or resizing it with learned potentials"}, "ground_state": {"method": "r²SCAN", "program": "our DFT code", "energy_above_hull_meV_per_atom": 12, "magnetic_order": "none"}, "notes_on_the_results": {"notes": ["Within 1.5 eV of the Fermi level the density of states, per eV and atom and averaged over about 0.1 eV, is highest (0.41) at the upper end of that range. Within 1.5 eV of the Fermi level it is lowest (0.18) at −0.60 eV."]}, "run_times": {"this_property": ["Our DFT code, r²SCAN single point with density of states (10 atoms, 400 k-points, 2,527-point k-mesh for the density of states): 27 s on 16 vCPUs (AMD EPYC)."]}}